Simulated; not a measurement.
{"formula": "AgAlP2O7", "space_group": "P2_1/c", "property": "orbital make-up of the electronic states", "method": {"name": "r²SCAN, with Löwdin's projections of the states", "program": "our DFT code", "known_error": "In our tests on 61 crystals, our DFT code and VASP agreed within 0.05 eV on a centre and 1 point on a share nine times in ten, but another choice of orbitals often changes a share by 10 to 60% of itself, and typically moves a centre by 0.1 eV, or by 0.3 for an early metal's d and 0.7 for a metal's p."}, "notes": ["Our DFT code projects the states on free atoms' orbitals, made orthogonal by Löwdin's method, and our own script averages over energy, so counts and shares are approximate.", "A shell's centre is the mean energy of the middle 80% of its filled states, over all its element's atoms, and its marks are the means around their 10% and 90% points. Its count includes its share of the bonds, so a formally empty shell has one too.", "What a shell has below the lowest energy that is counted, as in the 2s bands of N, O and F, is left out, so its count can be short.", "Energies are from the valence-band top, and states are counted down to −12 eV. A shell may have gaps between its marks, so its centre is a mean and needn't be a level. Weight in a distant band can pull a mark far out, and the centre too.", "The shares of the highest filled and the lowest empty state are means over any states that are degenerate with them. Those within 0.3 eV can differ, since a flatter band nearby can outweigh that state.", "The remaining notes are on the crystal's structure and ground state.", "r²SCAN puts Cu's and Ag's filled d levels too high, so such a compound's gap is typically 0.8 to 1.5 eV too narrow, and can close."], "caution": "Some of these results are doubtful; see the notes after them.", "values": {"filled_shells": {"Ag 4d": {"electrons_per_atom": 9.9, "centre_eV": -0.86, "lower_mark_eV": -2.8, "upper_mark_eV": -0.1}, "Al 3p": {"electrons_per_atom": 0.8, "centre_eV": -6.33, "lower_mark_eV": -8.6, "upper_mark_eV": -3.4}, "P 3p": {"electrons_per_atom": 1.1, "centre_eV": -6.31, "lower_mark_eV": -9.5, "upper_mark_eV": -3.1}, "O 2p": {"electrons_per_atom": 5.1, "centre_eV": -3.89, "lower_mark_eV": -7.8, "upper_mark_eV": -1.2}}, "shares_within_0.3_eV_of_the_valence_band_top_percent": {"Ag 4d": 69, "O 2p": 28, "the rest": 2}, "shares_within_0.3_eV_of_the_conduction_band_bottom_percent": {"O 2p": 6, "Al 3p": 1, "Ag 4d": 1, "P 3p": 1, "the rest": 91}, "shares_of_the_highest_filled_state_percent": {"Ag 4d": 66, "O 2p": 31, "P 3p": 1, "the rest": 2}, "shares_of_the_lowest_empty_state_percent": {"O 2p": 4, "Ag 4d": 1, "P 3p": 1, "the rest": 94}}, "structure": {"cell": {"a": 7.235, "b": 7.816, "c": 9.33, "beta": 111.81}, "sites": [["Ag", "4e", 0.1992, 0.0278, 0.1809], ["Al", "4e", 0.2389, 0.0089, 0.7508], ["P", "4e", 0.1726, 0.7036, 0.9524], ["P", "4e", 0.4253, 0.2461, 0.0478], ["O", "4e", 0.0258, 0.5834, 0.84], ["O", "4e", 0.148, 0.61, 0.3976], ["O", "4e", 0.1812, 0.688, 0.1164], ["O", "4e", 0.3058, 0.201, 0.8815], ["O", "4e", 0.3132, 0.1339, 0.6117], ["O", "4e", 0.3831, 0.6458, 0.9466], ["O", "4e", 0.4965, 0.5874, 0.3517]], "relaxed_in": "r²SCAN", "starting_structure": "a guess, made by putting other elements into another crystal's structure, and relaxing or resizing it with learned potentials"}, "ground_state": {"method": "r²SCAN", "program": "our DFT code", "energy_above_hull_meV_per_atom": 0, "magnetic_order": "none"}, "notes_on_the_results": {"notes": ["The rest of the states lies in shells that aren't named, such as most elements' outer s, or in no orbital, as between the atoms. At the conduction-band bottom it is so large that the named shells are a poor description. Most metals' empty p shells aren't projected on, so their neighbours' counts and shares take in part of that weight."]}, "run_times": {"this_property": ["Our DFT code, r²SCAN single point with density of states (44 atoms, 48 k-points, 441-point k-mesh for the density of states): 1.7 min on 16 vCPUs (AMD EPYC)."]}}